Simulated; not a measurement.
{"series": "Wet etching by H₃O⁺ (hydrolysis), with 3 further water molecules: GeH₂(OH) bound to a chalcogen", "what_changes": "the group that leaves", "about": "These values are gathered from the members' own records, and the series may have further members that aren't given here. A pair of members is compared in the methods that have both. The methods disagree on it if two put it in opposite orders, each by more than any stated margin, and it's otherwise too close to tell if one is within that margin. Signs are counted likewise. A percentage is null where the mean size is within the margin. Agreement between methods doesn't show that they're right.", "quantities": [{"quantity": "the free-energy barrier at 25 °C, in kJ/mol, as the largest rise from the separate reactants, their complex or an intermediate", "methods_and_checks": ["Each cluster is a free molecule, whose name gives the bond that breaks after a dash, or as atoms 1 and 2 of its SMILES, and one step's rate isn't a film's etch rate. The functionals' values are def2-TZVPD single points by PySCF 2.15.1, in SMD water unless another continuum is named, on B3LYP-D4's structures, which a learned potential proposed, and with B3LYP-D4's vibrations. Any CCSD(T) is Psi4 1.11's DLPNO, with MP2's correction to the basis limit and ωB97M-V's solvation. The separate reactants are the cluster alone, and the etchant with its waters, each at 1 mol/L but for water, which is pure. Every method's barrier is along the path whose top is the lowest found by ωB97M-V, though it may start from a minimum beside that path, and every method's highest free energy is on that same path, which needn't be the lowest by the other methods. These calculations missed their check against measurements. ωB97M-V's barriers are 13 kJ/mol (17%) off on average for molecules in water, and order 49 of 53 clearly different pairs rightly, but its differences are about as far off as the measured ones are large. Against films' etch rates it's 27 kJ/mol (30%) off for Si, Ge and their compounds, and 44 (54%) too low for metals' oxides. It orders only 24 of 35 clear pairs of films rightly, and wrongly makes nitride faster than silica in dilute HF, and Ge slower than Si in H₂O₂.", "H₃O⁺ has to stay beside the bond, and one of its own few waters attacks, so its barrier is probably higher than in a bath. ", "Water's own path also runs in such a bath, so a barrier above water's doesn't mean that this etchant slows the step."], "members": [{"member": "GeH₂(OH)–SGeH₃", "note": "Direct.", "ωB97M-V": 104.6, "PBE0-D3(BJ)": 96.4, "r²SCAN-D4": 90.2, "LC-ωPBE-D3(BJ)": 105.2, "ωB97M-V in C-PCM": 103.0}, {"member": "GeH₂(OH)–SeGeH₃", "note": "Associative. Its record lists a doubt.", "ωB97M-V": 99.7, "PBE0-D3(BJ)": 101.2, "r²SCAN-D4": 100.0, "LC-ωPBE-D3(BJ)": 102.1}, {"member": "GeH₂(OH)–TeGeH₃", "note": "Direct. Its record lists a doubt.", "ωB97M-V": 106.5, "PBE0-D3(BJ)": 101.3, "r²SCAN-D4": 98.2, "LC-ωPBE-D3(BJ)": 103.1, "ωB97M-V in C-PCM": 125.6}]}, {"quantity": "the path's highest free energy above the separate reactants at 25 °C, in kJ/mol", "methods_and_checks": ["Each cluster is a free molecule, whose name gives the bond that breaks after a dash, or as atoms 1 and 2 of its SMILES, and one step's rate isn't a film's etch rate. The functionals' values are def2-TZVPD single points by PySCF 2.15.1, in SMD water unless another continuum is named, on B3LYP-D4's structures, which a learned potential proposed, and with B3LYP-D4's vibrations. Any CCSD(T) is Psi4 1.11's DLPNO, with MP2's correction to the basis limit and ωB97M-V's solvation. The separate reactants are the cluster alone, and the etchant with its waters, each at 1 mol/L but for water, which is pure. Every method's barrier is along the path whose top is the lowest found by ωB97M-V, though it may start from a minimum beside that path, and every method's highest free energy is on that same path, which needn't be the lowest by the other methods. These calculations missed their check against measurements. ωB97M-V's barriers are 13 kJ/mol (17%) off on average for molecules in water, and order 49 of 53 clearly different pairs rightly, but its differences are about as far off as the measured ones are large. Against films' etch rates it's 27 kJ/mol (30%) off for Si, Ge and their compounds, and 44 (54%) too low for metals' oxides. It orders only 24 of 35 clear pairs of films rightly, and wrongly makes nitride faster than silica in dilute HF, and Ge slower than Si in H₂O₂.", "H₃O⁺ has to stay beside the bond, and one of its own few waters attacks, so its barrier is probably higher than in a bath. ", "Water's own path also runs in such a bath, so a barrier above water's doesn't mean that this etchant slows the step."], "members": [{"member": "GeH₂(OH)–SGeH₃", "ωB97M-V": 104.6, "PBE0-D3(BJ)": 96.4, "r²SCAN-D4": 90.2, "LC-ωPBE-D3(BJ)": 105.2, "ωB97M-V in C-PCM": 103.0}, {"member": "GeH₂(OH)–SeGeH₃", "ωB97M-V": 99.7, "PBE0-D3(BJ)": 101.2, "r²SCAN-D4": 100.0, "LC-ωPBE-D3(BJ)": 102.1}, {"member": "GeH₂(OH)–TeGeH₃", "ωB97M-V": 106.5, "PBE0-D3(BJ)": 101.3, "r²SCAN-D4": 98.2, "LC-ωPBE-D3(BJ)": 103.1, "ωB97M-V in C-PCM": 125.6}]}]}